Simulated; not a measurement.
{"formula": "K3Sr3AlP4", "space_group": "P6_3mc", "property": "orbital make-up of the electronic states", "method": {"name": "r²SCAN+rVV10, with Löwdin's projections of the states", "program": "our DFT code", "known_error": "In our tests on 61 crystals, our DFT code and VASP agreed within 0.05 eV on a centre and 1 point on a share nine times in ten, but another choice of orbitals often changes a share by 10 to 60% of itself, and typically moves a centre by 0.1 eV, or by 0.3 for an early metal's d and 0.7 for a metal's p."}, "notes": ["Our DFT code projects the states on free atoms' orbitals, made orthogonal by Löwdin's method, and our own script averages over energy, so counts and shares are approximate.", "A shell's centre is the mean energy of the middle 80% of its filled states, over all its element's atoms, and its marks are the means around their 10% and 90% points. Its count includes its share of the bonds, so a formally empty shell has one too.", "Energies are from the valence-band top, and states are counted down to −17 eV. A shell may have gaps between its marks, so its centre is a mean and needn't be a level. Weight in a distant band can pull a mark far out, and the centre too.", "The shares of the highest filled and the lowest empty state are means over any states that are degenerate with them. Those within 0.3 eV can differ, since a flatter band nearby can outweigh that state.", "The empty d shell of Sr is projected on for the shares, and not for the counts.", "The d shell of Sr is wide enough to take in part of the neighbours' states, so its weight in the filled states can be too high.", "The remaining notes are on the crystal's structure and ground state.", "The gap in r²SCAN+rVV10 is typically 20 to 30% too narrow, by our tests."], "caution": "Some of these results are doubtful; see the notes after them.", "values": {"filled_shells": {"K 3p": {"electrons_per_atom": 6.0, "centre_eV": -14.27, "lower_mark_eV": -14.4, "upper_mark_eV": -14.2}, "Al 3p": {"electrons_per_atom": 2.0, "centre_eV": null, "lower_mark_eV": null, "upper_mark_eV": -1.5}, "P 3p": {"electrons_per_atom": 4.7, "centre_eV": -1.11, "lower_mark_eV": -2.7, "upper_mark_eV": -0.3}}, "shares_within_0.3_eV_of_the_valence_band_top_percent": {"P 3p": 88, "Sr 4d": 7, "the rest": 5}, "shares_within_0.3_eV_of_the_conduction_band_bottom_percent": {"Sr 4d": 10, "P 3p": 8, "Al 3p": 2, "the rest": 81}, "shares_of_the_highest_filled_state_percent": {"P 3p": 91, "Sr 4d": 4, "the rest": 5}, "shares_of_the_lowest_empty_state_percent": {"Sr 4d": 8, "Al 3p": 2, "P 3p": 1, "the rest": 89}}, "structure": {"cell": {"a": 9.904, "c": 7.391}, "sites": [["K", "6c", 0.1347, 0.8653, 0], ["Sr", "6c", 0.4738, 0.5262, 0.3201], ["Al", "2b", "1/3", "2/3", 0.7009], ["P", "2b", "1/3", "2/3", 0.0352], ["P", "6c", 0.2013, 0.7987, 0.5945]], "relaxed_in": "r²SCAN+rVV10", "starting_structure": "a guess, made by putting other elements into another crystal's structure, and relaxing or resizing it with learned potentials"}, "ground_state": {"method": "r²SCAN+rVV10", "program": "our DFT code", "energy_above_hull_meV_per_atom": 0, "magnetic_order": "none"}, "notes_on_the_results": {"notes": ["Part of Al 3p lies far down, among the s bands, which pull its lower mark down to −8.7 eV, and can pull its centre too, which comes out at −4.45 eV, so neither is given as a value.", "The highest energy at which K 3p holds most of the states is −14.15 eV, and the next band begins 4.30 eV above that.", "The rest of the states lies in shells that aren't named, such as most elements' outer s, or in no orbital, as between the atoms. At the conduction-band bottom it is so large that the named shells are a poor description. Most metals' empty p shells aren't projected on, so their neighbours' counts and shares take in part of that weight."]}, "run_times": {"this_property": ["Our DFT code, r²SCAN+rVV10 single point with density of states, 2 runs (22 atoms, 36 k-points, 392-point k-mesh for the density of states): 70 to 82 s each on 16 vCPUs (Intel Xeon).", "Of these, the runs added for the analysis of the shells (methods run: r²SCAN+rVV10) used 22 vCPU-minutes.", "Of these, the runs added for the analysis of the band edges (methods run: r²SCAN+rVV10) used 19 vCPU-minutes.", "A calculation may also rest on runs that weren't added for it."]}}